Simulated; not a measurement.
{"subject": "Diffusion of W along the Σ3 (111)[1-10] symmetric tilt boundary of Mo (bcc)", "series": ["Solutes and the host's own atoms diffusing along the Σ3 (111)[1-10] symmetric tilt boundary of Mo (bcc), in which the moving element changes", "Diffusion of W along grain boundaries of Mo (bcc), in which the boundary changes", "Diffusion of W along the Σ3 (111)[1-10] symmetric tilt boundary of metals, in which the host changes"], "method": "Plane-wave PAW r²SCAN, at a cutoff of 450 eV, with no spin–orbit coupling, zero-point energy, tunnelling or entropy. The periodic cell has 120 sites and one defect, 8.9 Å from its images. Its size is fixed, as are the atoms at its second boundary, 13.9 Å away. The perfect crystal's cell has 128 sites, and meshes that are about as dense. A learned potential proposed the defect's forms and the hops between them, some of several atoms at once, within about 4.5 Å of the boundary. An optimiser of ours then relaxed on r²SCAN's forces the forms that might be lowest, and the forms and saddles of the lowest routes, aiming at 0.03 eV/Å, on 6 k-points and with a Gaussian smearing of 0.25 eV. Those runs had no spin. It passed by those of the host's hops that the potential, corrected by the case's DFT results, put about 0.3 eV or more under their route's top. For some lesser hop it found only a path that stays under the route's top, and no saddle. Hops in which atoms pass from site to site in a ring round the cell were left out. Each relaxed hop was traced from end to end, in steps that move no atom by more than about 1 Å, so a short one may have no points but its ends and its top. No frequencies were calculated. Each energy is a single point on 30 k-points, with a search for lower electronic states, extrapolated from a smearing of 0.15 eV. There the program solves a few k-points and interpolates to the rest, and the search's trials take a coarser mesh. The other methods are such single points on r²SCAN's deciding structures, on 30 k-points, scaled to their own volume of Mo: PBEsol (330 eV, lengths × 0.9932) and RPBE (330 eV, lengths × 1.008). Lengths, charges and moments are r²SCAN's. A route is a chain of hops that carries W on without end, at least partly along the named direction, and its migration barrier is its highest point over that defect's lowest form. A guest and its vacancy or extra atom travel together, within about half the cell's width, so routes on which they part are left out. Each activation energy counts from the lowest state in its own cell, so where the boundary binds the mover it can have a higher one than the crystal and still carry more. An activation energy adds the cost of forming that defect from the lowest state of W in the same cell, with the host's atoms taken from or given to the perfect crystal.", "known_errors": "In random cases without a gap, a second search, twice as hard and on another potential, changed the easiest direction's value by 0.03 eV on average (2% of the mean value), and by over 0.1 eV in 4 of 32, and the other direction's by 0.02 eV on average (1% of the mean value), and by over 0.1 eV in 3 of 32. In tests, mostly of metals' grain boundaries, a new search in a cell of about twice the area changed the easiest direction's value by 0.15 eV on average (8% of the mean value), and by over 0.1 eV in 7 of 12, and the other direction's by 0.13 eV on average (6% of the mean value), and by over 0.1 eV in 3 of 11. One ordered boundary or interface at 0 K isn't a real one, which is more disordered and has many routes.", "lab_check": "This sort missed its lab check, of activation energies in metals. Differences between guests in one metal were off by 0.41 eV, or 148% of their measured size. Differences between metals' self-diffusion were off by 0.50 eV, or 54% of their measured size. Most guests' measurements are of the triple product, which includes segregation, and were compared with the route's top over the guest in the perfect crystal. The median of three of our higher-energy boundaries stood for a polycrystal. Each was taken in its easiest direction, though a real polycrystal needs the harder ones too.", "clean_boundary": {"method": "r²SCAN", "crystal": "bcc", "sigma": 3, "disorientation_deg": 60.0, "energy_J_m2": 2.026, "excess_volume_A": 0.26, "work_of_separation_J_m2": 4.41, "roomiest_hole_radius_A": 2.1, "roomiest_hole_radius_in_the_bulk_A": 1.76, "repeat_in_coincidence_cells": 1, "found_by": "A search of 2,861 trials on interatomic potentials, ranked by the learned PET-MAD, varied the grains' slide, the boundary's number of atoms and its repeat, at the crystal's composition. r²SCAN relaxed the lowest candidates, and this is the lowest of those that ended soundly, or the simplest that ties with it. Another form lies within 3% of its energy."}, "in_the_perfect_crystal": [{"defect": "W on a site", "searched": {"PET-MAD": {"starts": 5, "forms": 1}, "r²SCAN": {"forms": 1}}, "forms": [{"form": "A", "W": {"neighbours_A": {"Mo": [2.73, 2.73, 2.73, 2.73, 2.73, 2.73, 2.73, 2.73, 3.15, 3.15, 3.15, 3.15, 3.15, 3.15]}, "next_atom_beyond_those_A": 4.46, "Voronoi_volume_A3": 15.7, "from_the_nearest_Mo_site_A": 0.0, "Bader_charge_e": -0.18}, "over_the_lowest_form_eV": {"r²SCAN": 0.0}}], "lowest_form_over_the_lowest_state_of_W_here_eV": {"r²SCAN": 0.0, "PBEsol": 0.0, "RPBE": 0.0}}, {"defect": "W in place of Mo, with one Mo vacancy", "searched": {"PET-MAD": {"starts": 25, "forms": 6, "paths": 16}, "r²SCAN": {"forms": 6, "paths": 1}}, "forms": [{"form": "A", "W": {"neighbours_A": {"Mo": [2.71, 2.71, 2.71, 2.71, 2.75, 2.75, 2.75, 2.75, 3.14, 3.14, 3.14, 3.14, 3.18]}, "next_atom_beyond_those_A": 4.41, "Voronoi_volume_A3": 15.9, "from_the_nearest_Mo_site_A": 0.03, "Bader_charge_e": -0.25}, "emptiest_Mo_site_before_it_was_emptied": {"neighbours_A": {"Mo": [2.73, 2.73, 2.73, 2.73, 2.73, 2.73, 2.73, 2.73, 3.15, 3.15, 3.15, 3.15, 3.15, 3.15]}, "next_atom_beyond_those_A": 4.46, "Voronoi_volume_A3": 15.6}, "nearest_atom_to_that_site_now_A": 2.71, "W_to_that_A": 3.12, "over_the_lowest_form_eV": {"r²SCAN": 0.0}}, {"form": "B", "W": {"neighbours_A": {"Mo": [2.7, 2.71, 2.71, 2.73, 2.73, 2.73, 2.73, 3.12, 3.13, 3.13, 3.16, 3.16, 3.16]}, "next_atom_beyond_those_A": 4.43, "Voronoi_volume_A3": 17.1, "from_the_nearest_Mo_site_A": 0.02, "Bader_charge_e": -0.12}, "emptiest_Mo_site_before_it_was_emptied": {"neighbours_A": {"Mo": [2.73, 2.73, 2.73, 2.73, 2.73, 2.73, 2.73, 2.73, 3.15, 3.15, 3.15, 3.15, 3.15, 3.15]}, "next_atom_beyond_those_A": 4.46, "Voronoi_volume_A3": 15.6}, "nearest_atom_to_that_site_now_A": 2.7, "W_to_that_A": 2.71, "over_the_lowest_form_eV": {"r²SCAN": 0.05}}], "lowest_form_over_the_lowest_state_of_W_here_eV": {"r²SCAN": 3.06, "PBEsol": 2.97, "RPBE": 2.76}, "main_hops": [{"hop": 1, "between_forms": ["B", "B"], "atoms_that_move_A": [["W", 2.69]], "W_at_the_top": {"neighbours_A": {"Mo": [2.67, 2.67, 2.67, 2.67, 2.67, 2.67]}, "next_atom_beyond_those_A": 3.37, "Voronoi_volume_A3": 19.4, "Bader_charge_e": -0.01}, "top_over_its_two_ends_eV": {"r²SCAN": [1.6, 1.6]}, "top_over_the_lowest_form_eV": {"r²SCAN": 1.65}}], "lowest_route_in_any_direction": {"hops_in_a_repeat": 5, "repeat_A": 2.74, "highest_hop": 1, "migration_barrier_eV": {"r²SCAN": 1.65, "PBEsol": 1.5, "RPBE": 1.45}}}, {"defect": "W as an interstitial, or on a site beside an interstitial Mo atom", "not_calculated": "The learned potential put this defect's forms, and any routes that it found, over 1 eV above another's."}], "at_the_boundary": [{"defect": "W on a site", "searched": {"PET-MAD": {"starts": 25, "forms": 9}, "r²SCAN": {"forms": 5}}, "forms": [{"form": "A", "W": {"height_A": 2.84, "neighbours_A": {"Mo": [2.73, 2.73, 2.74, 2.74, 2.74, 2.75, 2.75, 2.85, 3.04, 3.04, 3.05, 3.15, 3.15, 3.16]}, "next_atom_beyond_those_A": 4.45, "Voronoi_volume_A3": 15.7, "from_the_nearest_Mo_site_A": 0.01, "Bader_charge_e": -0.12}, "over_the_lowest_form_eV": {"r²SCAN": 0.0}}, {"form": "B", "W": {"height_A": 3.79, "neighbours_A": {"Mo": [2.59, 2.72, 2.72, 2.72, 2.73, 2.73, 2.74, 2.74, 3.13, 3.13, 3.14, 3.18, 3.18, 3.18]}, "next_atom_beyond_those_A": 4.44, "Voronoi_volume_A3": 15.4, "from_the_nearest_Mo_site_A": 0.0, "Bader_charge_e": -0.15}, "over_the_lowest_form_eV": {"r²SCAN": 0.03}}], "lowest_form_over_the_lowest_state_of_W_here_eV": {"r²SCAN": 0.0, "PBEsol": 0.0, "RPBE": 0.0}}, {"defect": "W in place of Mo, with one Mo vacancy", "searched": {"PET-MAD": {"starts": 261, "forms": 245, "paths": 261}, "r²SCAN": {"forms": 49, "paths": 23, "further_tops_looked_at": 18}}, "forms": [{"form": "A", "W": {"height_A": 2.78, "neighbours_A": {"Mo": [2.71, 2.74, 2.74, 2.74, 2.74, 2.74, 2.74, 2.75, 3.12, 3.12, 3.14, 3.16, 3.16, 3.16]}, "next_atom_beyond_those_A": 4.45, "Voronoi_volume_A3": 15.7, "from_the_nearest_Mo_site_A": 0.07, "Bader_charge_e": -0.17}, "emptiest_Mo_site_before_it_was_emptied": {"height_A": 1.22, "neighbours_A": {"Mo": [2.44, 2.57, 2.66, 2.67, 2.67, 2.74, 2.83, 2.96, 3.05, 3.05, 3.05]}, "next_atom_beyond_those_A": 3.89, "Voronoi_volume_A3": 15.4}, "nearest_atom_to_that_site_now_A": 2.18, "W_to_that_A": 6.31, "host_atoms_well_off_their_sites": 4, "over_the_lowest_form_eV": {"r²SCAN": 0.0}}, {"form": "B", "W": {"height_A": 2.78, "neighbours_A": {"Mo": [2.73, 2.73, 2.73, 2.73, 2.74, 2.74, 2.75, 2.76, 3.13, 3.14, 3.16, 3.16, 3.16, 3.16]}, "next_atom_beyond_those_A": 4.45, "Voronoi_volume_A3": 15.8, "from_the_nearest_Mo_site_A": 0.06, "Bader_charge_e": -0.17}, "emptiest_Mo_site_before_it_was_emptied": {"height_A": 1.22, "neighbours_A": {"Mo": [2.44, 2.57, 2.66, 2.67, 2.67, 2.74, 2.83, 2.96, 3.05, 3.05, 3.05]}, "next_atom_beyond_those_A": 3.89, "Voronoi_volume_A3": 15.4}, "nearest_atom_to_that_site_now_A": 2.18, "W_to_that_A": 4.91, "host_atoms_well_off_their_sites": 4, "over_the_lowest_form_eV": {"r²SCAN": 0.01}}, {"form": "C", "W": {"height_A": 1.22, "neighbours_A": {"Mo": [2.44, 2.52, 2.68, 2.69, 2.7, 2.73, 2.79, 2.98, 3.0, 3.04, 3.04]}, "next_atom_beyond_those_A": 3.8, "Voronoi_volume_A3": 15.3, "from_the_nearest_Mo_site_A": 0.03, "Bader_charge_e": -0.32}, "emptiest_Mo_site_before_it_was_emptied": {"height_A": 1.22, "neighbours_A": {"Mo": [2.44, 2.57, 2.66, 2.67, 2.67, 2.74, 2.83, 2.96, 3.05, 3.05, 3.05]}, "next_atom_beyond_those_A": 3.89, "Voronoi_volume_A3": 15.4}, "nearest_atom_to_that_site_now_A": 1.94, "W_to_that_A": 4.45, "over_the_lowest_form_eV": {"r²SCAN": 0.36}}, {"form": "D", "W": {"height_A": 1.74, "neighbours_A": {"Mo": [2.68, 2.69, 2.69, 2.69, 2.89, 2.94, 2.94, 3.08, 3.11, 3.3, 3.32, 3.32, 3.32]}, "next_atom_beyond_those_A": 3.53, "Voronoi_volume_A3": 18.2, "from_the_nearest_Mo_site_A": 0.25, "Bader_charge_e": -0.05}, "emptiest_Mo_site_before_it_was_emptied": {"height_A": 1.22, "neighbours_A": {"Mo": [2.44, 2.57, 2.66, 2.67, 2.67, 2.74, 2.83, 2.96, 3.05, 3.05, 3.05]}, "next_atom_beyond_those_A": 3.89, "Voronoi_volume_A3": 15.4}, "nearest_atom_to_that_site_now_A": 1.94, "W_to_that_A": 2.46, "over_the_lowest_form_eV": {"r²SCAN": 0.38}}, {"form": "E", "W": {"height_A": 1.63, "neighbours_A": {"Mo": [2.7, 2.71, 2.72, 2.72, 2.94, 3.01, 3.03, 3.08, 3.08, 3.13]}, "next_atom_beyond_those_A": 3.39, "Voronoi_volume_A3": 18.7, "from_the_nearest_Mo_site_A": 0.36, "Bader_charge_e": -0.02}, "emptiest_Mo_site_before_it_was_emptied": {"height_A": 1.22, "neighbours_A": {"Mo": [2.44, 2.57, 2.66, 2.67, 2.67, 2.74, 2.83, 2.96, 3.05, 3.05, 3.05]}, "next_atom_beyond_those_A": 3.89, "Voronoi_volume_A3": 15.4}, "nearest_atom_to_that_site_now_A": 1.93, "W_to_that_A": 2.39, "over_the_lowest_form_eV": {"r²SCAN": 0.39}}], "lowest_form_over_the_lowest_state_of_W_here_eV": {"r²SCAN": 0.9, "PBEsol": 0.91, "RPBE": 0.85}, "main_hops": [{"hop": 1, "between_forms": ["one that isn't listed", "E"], "atoms_that_move_A": [["Mo", 1.45]], "Mo_at_the_top": {"height_A": 0.01, "neighbours_A": {"Mo": [2.58, 2.61, 2.7, 2.9, 3.02, 3.12, 3.13, 3.13], "W": [3.06]}, "next_atom_beyond_those_A": 3.61, "Voronoi_volume_A3": 19.2, "Bader_charge_e": 0.06}, "top_over_the_lowest_form_eV": {"r²SCAN": 1.02}}, {"hop": 2, "between_forms": ["one that isn't listed", "D"], "atoms_that_move_A": [["Mo", 1.52]], "Mo_at_the_top": {"height_A": 0.0, "neighbours_A": {"Mo": [2.59, 2.61, 2.69, 3.01, 3.06, 3.1, 3.11, 3.16], "W": [2.92]}, "next_atom_beyond_those_A": 3.61, "Voronoi_volume_A3": 19.2, "Bader_charge_e": 0.06}, "top_over_the_lowest_form_eV": {"r²SCAN": 1.02}}, {"hop": 3, "between_forms": ["one that isn't listed", "one that isn't listed"], "atoms_that_move_A": [["Mo", 1.45]], "Mo_at_the_top": {"height_A": 0.0, "neighbours_A": {"Mo": [2.6, 2.63, 2.66, 3.0, 3.01, 3.04, 3.12, 3.17], "W": [3.02]}, "next_atom_beyond_those_A": 3.6, "Voronoi_volume_A3": 19.2, "Bader_charge_e": 0.07}, "top_over_the_lowest_form_eV": {"r²SCAN": 1.03}}, {"hop": 4, "between_forms": ["D", "C"], "atoms_that_move_A": [["W", 2.44], ["Mo", 2.38]], "W_at_the_top": {"height_A": 1.37, "neighbours_A": {"Mo": [2.5, 2.53, 2.69, 2.77, 2.86, 2.87, 2.87, 2.91, 2.99]}, "next_atom_beyond_those_A": 3.28, "Voronoi_volume_A3": 16.8, "Bader_charge_e": -0.23}, "top_over_its_two_ends_eV": {"r²SCAN": [0.7, 0.72]}, "top_over_the_lowest_form_eV": {"r²SCAN": 1.08}}, {"hop": 5, "between_forms": ["one that isn't listed", "one that isn't listed"], "atoms_that_move_A": [["W", 2.43], ["Mo", 2.39]], "W_at_the_top": {"height_A": 1.34, "neighbours_A": {"Mo": [2.48, 2.51, 2.67, 2.82, 2.85, 2.86, 2.88, 2.91, 2.95]}, "next_atom_beyond_those_A": 3.24, "Voronoi_volume_A3": 16.7, "Bader_charge_e": -0.25}, "top_over_the_lowest_form_eV": {"r²SCAN": 1.08}}, {"hop": 6, "between_forms": ["C", "E"], "atoms_that_move_A": [["Mo", 2.48], ["W", 2.38]], "W_at_the_top": {"height_A": 1.37, "neighbours_A": {"Mo": [2.64, 2.66, 2.68, 2.69, 2.7, 2.72, 2.74]}, "next_atom_beyond_those_A": 3.05, "Voronoi_volume_A3": 17.0, "Bader_charge_e": -0.14}, "top": "A saddle that converged only to 0.24 eV/Å.", "top_over_its_two_ends_eV": {"r²SCAN": [0.73, 0.7]}, "top_over_the_lowest_form_eV": {"r²SCAN": 1.09}}], "lowest_route_along_[1-10]": {"hops_in_a_repeat": 10, "repeat_A": {"[1-10]": 4.46, "[11-2]": 0.0}, "highest_hop": 5, "migration_barrier_eV": {"r²SCAN": 1.08, "PBEsol": 0.94, "RPBE": 0.91}}, "lowest_route_along_[11-2]": {"hops_in_a_repeat": 10, "repeat_A": {"[1-10]": 2.23, "[11-2]": 3.86}, "highest_hop": 6, "migration_barrier_eV": {"r²SCAN": 1.09, "PBEsol": 0.95, "RPBE": 0.91}}}, {"defect": "W as an interstitial, or on a site beside an interstitial Mo atom", "searched": {"PET-MAD": {"starts": 208, "forms": 110, "paths": 1148}, "r²SCAN": {"forms": 25, "paths": 7, "further_tops_looked_at": 13}}, "forms": [{"form": "A", "W": {"height_A": 2.72, "neighbours_A": {"Mo": [2.67, 2.79, 2.81, 2.85, 2.85, 2.93, 2.96, 2.96, 2.96, 3.15, 3.16, 3.26, 3.27, 3.5, 3.52]}, "next_atom_beyond_those_A": 4.32, "Voronoi_volume_A3": 17.9, "from_the_nearest_Mo_site_A": 0.21, "Bader_charge_e": -0.04}, "Mo_atom_farthest_off_a_site": {"height_A": 0.37, "neighbours_A": {"Mo": [2.31, 2.5, 2.66, 2.67, 2.69, 2.76, 2.84, 2.86, 3.0, 3.02, 3.02]}, "next_atom_beyond_those_A": 3.45, "Voronoi_volume_A3": 14.7, "from_the_nearest_Mo_site_A": 1.57}, "W_to_that_A": 3.52, "host_atoms_well_off_their_sites": 4, "over_the_lowest_form_eV": {"r²SCAN": 0.0}}, {"form": "B", "W": {"height_A": 2.74, "neighbours_A": {"Mo": [2.67, 2.75, 2.83, 2.84, 2.88, 2.91, 2.94, 2.97, 2.99, 3.17, 3.2, 3.22, 3.24]}, "next_atom_beyond_those_A": 3.41, "Voronoi_volume_A3": 17.9, "from_the_nearest_Mo_site_A": 0.13, "Bader_charge_e": -0.04}, "Mo_atom_farthest_off_a_site": {"height_A": 0.38, "neighbours_A": {"Mo": [2.32, 2.51, 2.66, 2.67, 2.68, 2.78, 2.82, 2.85, 3.01, 3.02, 3.03]}, "next_atom_beyond_those_A": 3.44, "Voronoi_volume_A3": 14.7, "from_the_nearest_Mo_site_A": 1.55}, "W_to_that_A": 3.62, "host_atoms_well_off_their_sites": 4, "over_the_lowest_form_eV": {"r²SCAN": 0.0}}, {"form": "C", "W": {"height_A": 2.74, "neighbours_A": {"Mo": [2.68, 2.79, 2.82, 2.84, 2.84, 2.91, 2.96, 2.96, 2.98, 3.15, 3.16, 3.26, 3.29, 3.46, 3.54]}, "next_atom_beyond_those_A": 4.31, "Voronoi_volume_A3": 18.0, "from_the_nearest_Mo_site_A": 0.19, "Bader_charge_e": -0.03}, "Mo_atom_farthest_off_a_site": {"height_A": 0.34, "neighbours_A": {"Mo": [2.31, 2.48, 2.65, 2.65, 2.69, 2.74, 2.87, 2.89, 2.97, 3.01, 3.02]}, "next_atom_beyond_those_A": 3.45, "Voronoi_volume_A3": 14.6, "from_the_nearest_Mo_site_A": 1.6}, "W_to_that_A": 3.54, "host_atoms_well_off_their_sites": 4, "over_the_lowest_form_eV": {"r²SCAN": 0.0}}, {"form": "D", "W": {"height_A": 2.95, "neighbours_A": {"Mo": [2.69, 2.7, 2.7, 2.73, 2.73, 2.75, 2.76, 2.86, 3.04, 3.11, 3.11, 3.12, 3.13, 3.2]}, "next_atom_beyond_those_A": 4.02, "Voronoi_volume_A3": 15.7, "from_the_nearest_Mo_site_A": 0.1, "Bader_charge_e": -0.13}, "Mo_atom_farthest_off_a_site": {"height_A": 0.05, "neighbours_A": {"Mo": [2.31, 2.34, 2.64, 2.66, 2.66, 2.81, 2.86, 2.89, 2.92, 2.95, 2.95]}, "next_atom_beyond_those_A": 3.78, "Voronoi_volume_A3": 14.1, "from_the_nearest_Mo_site_A": 1.86}, "W_to_that_A": 4.02, "host_atoms_well_off_their_sites": 1, "over_the_lowest_form_eV": {"r²SCAN": 0.12}}, {"form": "E", "W": {"height_A": 1.24, "neighbours_A": {"Mo": [2.54, 2.63, 2.67, 2.68, 2.76, 2.78, 2.86, 2.94, 2.95, 3.07, 3.1, 3.11]}, "next_atom_beyond_those_A": 4.01, "Voronoi_volume_A3": 15.8, "from_the_nearest_Mo_site_A": 0.05, "Bader_charge_e": -0.25}, "Mo_atom_farthest_off_a_site": {"height_A": 0.0, "neighbours_A": {"Mo": [2.32, 2.32, 2.65, 2.65, 2.65, 2.86, 2.86, 2.88, 2.9, 2.95], "W": [2.94]}, "next_atom_beyond_those_A": 3.85, "Voronoi_volume_A3": 14.1, "from_the_nearest_Mo_site_A": 1.91}, "W_to_that_A": 2.94, "host_atoms_well_off_their_sites": 1, "over_the_lowest_form_eV": {"r²SCAN": 0.15}}, {"form": "F", "W": {"height_A": 2.67, "neighbours_A": {"Mo": [2.34, 2.35, 2.64, 2.65, 2.65, 2.82, 2.87, 2.88, 2.91, 2.94, 2.95]}, "next_atom_beyond_those_A": 3.81, "Voronoi_volume_A3": 14.2, "from_the_nearest_Mo_site_A": 0.76, "Bader_charge_e": -0.3}, "Mo_atom_farthest_off_a_site": {"height_A": 0.34, "neighbours_A": {"W": [2.34], "Mo": [2.49, 2.66, 2.67, 2.69, 2.77, 2.84, 2.88, 2.99, 3.0, 3.01]}, "next_atom_beyond_those_A": 3.46, "Voronoi_volume_A3": 14.7, "from_the_nearest_Mo_site_A": 1.6}, "W_to_that_A": 2.34, "host_atoms_well_off_their_sites": 4, "over_the_lowest_form_eV": {"r²SCAN": 0.15}}, {"form": "G", "W": {"height_A": 2.62, "neighbours_A": {"Mo": [2.33, 2.37, 2.64, 2.66, 2.66, 2.78, 2.83, 2.93, 2.93, 2.96, 2.96]}, "next_atom_beyond_those_A": 3.72, "Voronoi_volume_A3": 14.2, "from_the_nearest_Mo_site_A": 0.7, "Bader_charge_e": -0.3}, "Mo_atom_farthest_off_a_site": {"height_A": 0.3, "neighbours_A": {"W": [2.33], "Mo": [2.46, 2.64, 2.66, 2.69, 2.75, 2.87, 2.91, 2.95, 2.99, 3.01]}, "next_atom_beyond_those_A": 3.48, "Voronoi_volume_A3": 14.6, "from_the_nearest_Mo_site_A": 1.65}, "W_to_that_A": 2.33, "host_atoms_well_off_their_sites": 4, "over_the_lowest_form_eV": {"r²SCAN": 0.16}}], "lowest_form_over_the_lowest_state_of_W_here_eV": {"r²SCAN": 1.15, "PBEsol": 1.17, "RPBE": 1.1}, "main_hops": [{"hop": 1, "between_forms": ["F", "B"], "atoms_that_move_A": [["Mo", 2.55], ["W", 2.55]], "W_at_the_top": {"height_A": 2.74, "neighbours_A": {"Mo": [2.46, 2.47, 2.53, 2.61, 2.65, 2.71, 2.81, 2.99, 3.06]}, "next_atom_beyond_those_A": 3.24, "Voronoi_volume_A3": 15.4, "Bader_charge_e": -0.17}, "top_over_its_two_ends_eV": {"r²SCAN": [1.29, 1.44]}, "top_over_the_lowest_form_eV": {"r²SCAN": 1.44}}, {"hop": 2, "between_forms": ["G", "one that isn't listed"], "atoms_that_move_A": [["Mo", 2.59], ["W", 2.58]], "W_at_the_top": {"height_A": 2.7, "neighbours_A": {"Mo": [2.45, 2.47, 2.53, 2.59, 2.68, 2.72, 2.81, 2.97, 3.05]}, "next_atom_beyond_those_A": 3.32, "Voronoi_volume_A3": 15.4, "Bader_charge_e": -0.17}, "top_over_the_lowest_form_eV": {"r²SCAN": 1.45}}, {"hop": 3, "between_forms": ["C", "G"], "atoms_that_move_A": [["Mo", 2.57], ["W", 2.49]], "W_at_the_top": {"height_A": 2.67, "neighbours_A": {"Mo": [2.46, 2.46, 2.54, 2.6, 2.66, 2.76, 2.78, 2.98, 3.05]}, "next_atom_beyond_those_A": 3.25, "Voronoi_volume_A3": 15.5, "Bader_charge_e": -0.17}, "top_over_its_two_ends_eV": {"r²SCAN": [1.46, 1.31]}, "top_over_the_lowest_form_eV": {"r²SCAN": 1.46}}], "lowest_route_along_[1-10]": {"hops_in_a_repeat": 10, "repeat_A": {"[1-10]": 4.46, "[11-2]": 0.0}, "highest_hop": 2, "migration_barrier_eV": {"r²SCAN": 1.45, "PBEsol": 1.52, "RPBE": 1.36}}, "lowest_route_along_[11-2]": {"hops_in_a_repeat": 9, "repeat_A": {"[1-10]": 2.23, "[11-2]": 3.86}, "highest_hop": 3, "migration_barrier_eV": {"r²SCAN": 1.46, "PBEsol": 1.53, "RPBE": 1.37}}}], "result": {"in the perfect crystal": {"carried_in_r²SCAN_by": "W in place of Mo, with one Mo vacancy", "activation_energy_eV": {"r²SCAN": 4.71, "PBEsol": 4.47, "RPBE": 4.21}}, "along [1-10]": {"carried_in_r²SCAN_by": "W in place of Mo, with one Mo vacancy", "activation_energy_eV": {"r²SCAN": 1.98, "PBEsol": 1.85, "RPBE": 1.76}}, "along [11-2]": {"carried_in_r²SCAN_by": "W in place of Mo, with one Mo vacancy", "activation_energy_eV": {"r²SCAN": 1.99, "PBEsol": 1.86, "RPBE": 1.76}}, "segregation_energy_eV_negative_if_bound": {"r²SCAN": 0.0, "PBEsol": 0.0, "RPBE": 0.0}, "easiest_top_over_the_lowest_state_in_the_perfect_crystal_eV": {"r²SCAN": 1.98, "PBEsol": 1.85, "RPBE": 1.76}, "easiest_direction_less_the_perfect_crystal_eV": {"r²SCAN": -2.73, "PBEsol": -2.63, "RPBE": -2.45}, "agreement": "The methods agree on the sign. In r²SCAN, PBEsol and RPBE the activation energy is lower along the boundary. They span 0.28 eV, or 10% of the largest.", "with_the_segregation_energy_counted": {"about": "That difference plus the segregation energy is the change in the activation energy of the flux of W, while it's dilute and in equilibrium with the perfect crystal. A strongly bound one soon fills its sites, and then gains less.", "easiest_direction_less_the_perfect_crystal_eV": {"r²SCAN": -2.73, "PBEsol": -2.62, "RPBE": -2.45}, "agreement": "The methods agree on the sign. In r²SCAN, PBEsol and RPBE that flux has a lower activation energy along the boundary. They span 0.28 eV, or 10% of the largest."}, "log10_rates": {"about": "The common logarithm of (kT/h) exp(−E/kT), per second, with that activation energy as E. The prefactor is assumed, and entropies and correlation are left out, so it may be off by a few powers of ten.", "at_100_C": {"easiest direction": {"r²SCAN": -13.9, "PBEsol": -12.1, "RPBE": -10.9, "spread": 3.0}, "perfect crystal": {"r²SCAN": -50.7, "PBEsol": -47.5, "RPBE": -44.0, "spread": 6.7}}, "at_400_C": {"easiest direction": {"r²SCAN": -1.7, "PBEsol": -0.7, "RPBE": -0.0, "spread": 1.7}, "perfect crystal": {"r²SCAN": -22.1, "PBEsol": -20.3, "RPBE": -18.4, "spread": 3.7}}}}, "structures": {"of": "W in place of Mo, with one Mo vacancy, at the boundary, relaxed in r²SCAN", "cell_A": [[8.9117, 0.0, 0.0], [4.4559, 7.7178, 0.0], [0.0, 0.0, 27.8113]], "boundary_at_z_A": 13.91, "symbols": "Mo Mo Mo Mo Mo Mo Mo Mo Mo Mo Mo Mo Mo Mo Mo Mo Mo Mo Mo Mo Mo Mo Mo Mo Mo Mo Mo Mo Mo Mo Mo Mo Mo Mo Mo Mo Mo Mo Mo Mo Mo Mo Mo Mo Mo Mo Mo Mo Mo Mo Mo Mo Mo Mo Mo Mo Mo Mo Mo Mo Mo Mo Mo Mo Mo Mo Mo Mo Mo Mo Mo Mo Mo Mo Mo Mo Mo Mo Mo Mo Mo Mo Mo Mo Mo Mo Mo Mo Mo Mo Mo Mo Mo Mo Mo Mo Mo Mo Mo Mo Mo Mo Mo Mo Mo Mo Mo Mo Mo Mo Mo Mo Mo Mo Mo Mo Mo Mo W", "lowest_form_A": [[3.34, 1.93, 0.01], [1.06, 0.78, 1.22], [5.52, 3.34, 1.92], [5.62, 3.09, 25.91], [1.17, 0.51, 26.6], [5.57, 5.79, 0.01], [3.29, 4.64, 1.22], [7.74, 7.2, 1.92], [7.85, 6.95, 25.91], [3.4, 4.37, 26.6], [7.8, 1.93, 0.01], [5.51, 0.78, 1.22], [9.97, 3.34, 1.92], [10.08, 3.09, 25.91], [5.63, 0.51, 26.6], [10.03, 5.79, 0.01], [7.74, 4.64, 1.22], [12.2, 7.2, 1.92], [12.31, 6.95, 25.91], [7.85, 4.37, 26.6], [5.51, 5.92, 2.87], [3.29, 4.63, 3.81], [7.74, 7.21, 4.7], [5.52, 5.92, 5.62], [3.29, 4.63, 6.54], [7.74, 7.21, 7.46], [5.52, 5.92, 8.37], [3.29, 4.63, 9.29], [7.75, 7.2, 10.19], [5.52, 5.92, 11.13], [3.29, 4.64, 12.03], [5.48, 5.94, 13.88], [7.75, 7.21, 12.93], [3.3, 4.77, 14.89], [5.62, 5.75, 16.67], [7.86, 6.93, 17.83], [3.39, 4.42, 18.45], [5.58, 5.68, 19.42], [7.85, 6.95, 20.4], [3.4, 4.38, 21.27], [5.62, 5.66, 22.19], [7.85, 6.94, 23.12], [3.4, 4.38, 24.02], [5.63, 5.65, 24.95], [3.28, 2.06, 2.87], [1.06, 0.77, 3.81], [5.52, 3.35, 4.7], [3.29, 2.06, 5.62], [1.06, 0.77, 6.54], [5.52, 3.35, 7.46], [3.29, 2.06, 8.37], [1.06, 0.77, 9.29], [5.52, 3.34, 10.19], [1.05, 0.76, 12.03], [5.51, 3.32, 12.92], [3.3, 2.05, 13.83], [5.49, 3.32, 15.43], [0.92, 0.68, 14.95], [3.35, 1.92, 16.63], [5.66, 3.07, 17.83], [1.14, 0.5, 18.48], [3.4, 1.8, 19.45], [5.61, 3.09, 20.39], [1.16, 0.5, 21.28], [3.4, 1.8, 22.2], [5.63, 3.08, 23.12], [1.17, 0.52, 24.02], [3.4, 1.79, 24.95], [9.97, 5.92, 2.87], [7.75, 4.63, 3.8], [12.2, 7.21, 4.7], [9.97, 5.92, 5.62], [7.74, 4.63, 6.54], [12.2, 7.21, 7.46], [9.98, 5.92, 8.37], [7.75, 4.63, 9.28], [12.2, 7.2, 10.2], [9.97, 5.92, 11.12], [7.75, 4.63, 12.05], [12.2, 7.2, 12.95], [10.02, 5.94, 13.88], [5.69, 0.68, 14.97], [7.76, 4.61, 14.78], [10.01, 5.75, 16.67], [12.29, 7.0, 17.37], [7.85, 4.38, 18.59], [10.12, 5.67, 19.42], [12.3, 6.95, 20.31], [7.85, 4.37, 21.28], [10.09, 5.66, 22.19], [12.31, 6.94, 23.11], [7.85, 4.38, 24.02], [10.09, 5.65, 24.95], [7.74, 2.06, 2.87], [5.52, 0.77, 3.81], [9.97, 3.35, 4.7], [7.74, 2.06, 5.62], [5.52, 0.77, 6.54], [9.98, 3.35, 7.46], [7.75, 2.05, 8.37], [5.52, 0.77, 9.29], [9.97, 3.34, 10.19], [7.75, 2.06, 11.12], [5.53, 0.76, 12.03], [9.99, 3.33, 12.91], [7.75, 2.01, 13.88], [10.02, 3.32, 15.42], [7.76, 7.22, 15.44], [7.81, 1.9, 16.66], [10.05, 3.08, 17.82], [5.64, 0.5, 18.5], [7.85, 1.76, 19.44], [10.09, 3.09, 20.39], [5.63, 0.5, 21.28], [7.85, 1.79, 22.19], [10.08, 3.08, 23.12], [5.62, 0.52, 24.02], [7.86, 1.79, 24.95], [3.29, 2.06, 11.12]], "top_of_the_easiest_route_A": [[3.34, 1.93, 0.01], [1.06, 0.78, 1.22], [5.52, 3.34, 1.92], [5.62, 3.09, 25.91], [1.17, 0.51, 26.6], [5.57, 5.79, 0.01], [3.29, 4.64, 1.22], [7.74, 7.2, 1.92], [7.85, 6.95, 25.91], [3.4, 4.37, 26.6], [7.8, 1.93, 0.01], [5.51, 0.78, 1.22], [9.97, 3.34, 1.92], [10.08, 3.09, 25.91], [5.63, 0.51, 26.6], [10.03, 5.79, 0.01], [7.74, 4.64, 1.22], [12.2, 7.2, 1.92], [12.31, 6.95, 25.91], [7.85, 4.37, 26.6], [3.28, 2.06, 2.87], [1.06, 0.76, 3.81], [5.52, 3.33, 4.7], [3.28, 2.04, 5.61], [1.06, 0.74, 6.54], [5.51, 3.31, 7.46], [3.28, 2.02, 8.38], [1.06, 0.73, 9.29], [5.53, 3.3, 10.19], [3.28, 1.99, 11.1], [1.07, 0.71, 12.04], [5.45, 3.24, 12.82], [3.31, 2.03, 13.95], [1.47, 0.57, 15.41], [3.38, 1.93, 16.65], [5.59, 3.1, 17.72], [1.18, 0.55, 18.54], [3.4, 1.84, 19.46], [5.63, 3.12, 20.37], [1.17, 0.54, 21.28], [3.4, 1.82, 22.2], [5.63, 3.1, 23.11], [1.17, 0.53, 24.02], [3.4, 1.8, 24.95], [5.51, 5.92, 2.87], [3.29, 4.62, 3.8], [7.74, 7.19, 4.7], [5.52, 5.89, 5.62], [3.28, 4.6, 6.54], [7.74, 7.17, 7.46], [5.52, 5.88, 8.38], [3.28, 4.59, 9.28], [7.74, 7.14, 10.22], [5.55, 5.86, 11.12], [3.29, 4.57, 11.98], [7.74, 7.22, 13.01], [5.5, 5.84, 13.87], [3.38, 4.44, 15.7], [5.6, 5.77, 16.72], [7.86, 7.06, 17.59], [3.39, 4.42, 18.56], [5.64, 5.7, 19.44], [7.85, 6.97, 20.36], [3.4, 4.4, 21.29], [5.63, 5.68, 22.2], [7.86, 6.96, 23.11], [3.4, 4.39, 24.02], [5.63, 5.66, 24.95], [7.74, 2.06, 2.87], [5.52, 0.76, 3.81], [9.97, 3.33, 4.7], [7.74, 2.04, 5.62], [5.51, 0.74, 6.54], [9.97, 3.31, 7.46], [7.74, 2.02, 8.37], [5.51, 0.73, 9.28], [9.96, 3.3, 10.2], [7.75, 2.02, 11.13], [5.5, 0.7, 12.02], [10.04, 3.25, 12.85], [7.77, 1.83, 13.93], [9.55, 3.34, 15.28], [5.24, 0.6, 15.24], [7.83, 1.75, 16.75], [10.1, 3.09, 17.7], [5.61, 0.55, 18.54], [7.86, 1.84, 19.45], [10.08, 3.12, 20.36], [5.63, 0.54, 21.28], [7.86, 1.82, 22.2], [10.08, 3.1, 23.11], [5.62, 0.53, 24.02], [7.86, 1.8, 24.95], [9.97, 5.92, 2.87], [7.74, 4.61, 3.8], [12.2, 7.19, 4.7], [9.97, 5.89, 5.61], [7.74, 4.6, 6.54], [12.2, 7.17, 7.45], [9.96, 5.88, 8.38], [7.74, 4.59, 9.3], [12.2, 7.16, 10.16], [9.94, 5.86, 11.12], [7.75, 4.56, 12.16], [12.19, 7.11, 12.76], [10.05, 5.85, 13.88], [12.29, 7.04, 15.18], [7.82, 5.64, 15.26], [10.1, 5.77, 16.71], [12.31, 6.98, 17.69], [7.86, 4.42, 18.44], [10.07, 5.7, 19.44], [12.31, 6.98, 20.38], [7.86, 4.4, 21.26], [10.08, 5.68, 22.2], [12.31, 6.96, 23.11], [7.85, 4.39, 24.02], [10.08, 5.66, 24.95], [5.98, 3.32, 15.25]]}, "run_times": ["search for forms and paths on the learned potential PET-MAD, 32 runs (119 to 129 atoms): 2 to 3,818 s each on 8 vCPUs (AMD EPYC, AMD EPYC 9755, Intel Xeon).", "search for forms and paths on the learned potential PET-MAD, 4 runs (119 to 121 atoms): 47 to 6,319 s each on 16 vCPUs (AMD EPYC, AMD EPYC 9755).", "r²SCAN relaxations of forms, paths and saddles in the DFT code, 106 runs (119 to 128 atoms): 260 to 6,895 s each on 8 vCPUs (AMD EPYC, AMD EPYC 9755, Intel Xeon).", "r²SCAN single point, with a search for lower electronic states, in the DFT code, 4 runs (120 to 128 atoms): 265 to 980 s each on 16 vCPUs (AMD EPYC, Intel Xeon 6975P-C).", "PBEsol stresses of the perfect crystal, for its lattice, in the DFT code (1 atoms): 5 s on 16 vCPUs (AMD EPYC).", "PBEsol single point, with a search for lower electronic states, in the DFT code, 3 runs (120 to 128 atoms): 200 to 613 s each on 16 vCPUs (AMD EPYC, Intel Xeon Platinum 8488C).", "RPBE stresses of the perfect crystal, for its lattice, in the DFT code (1 atoms): 4 s on 16 vCPUs (AMD EPYC).", "RPBE single point, with a search for lower electronic states, in the DFT code, 3 runs (120 to 128 atoms): 136 to 474 s each on 16 vCPUs (AMD EPYC, Intel Xeon 6975P-C).", "r²SCAN relaxations of forms, paths and saddles in the DFT code, 38 runs (119 atoms): 11 to 161 s each on one H100.", "force constants on the learned potential PET-MAD, from which DFT's optimiser starts, 28 runs (119 atoms): 30 to 53 s each on 8 vCPUs (AMD EPYC 9755).", "r²SCAN single point, with a search for lower electronic states, in the DFT code, 25 runs (119 to 128 atoms): 32 to 54 s each on one H100.", "PBEsol single point, with a search for lower electronic states, in the DFT code, 15 runs (119 to 128 atoms): 20 to 31 s each on one H100.", "RPBE single point, with a search for lower electronic states, in the DFT code, 15 runs (119 to 128 atoms): 16 to 28 s each on one H100."]}